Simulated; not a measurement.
{"step": "AlH(CH3)Cl* → AlHCl* + CH3*", "face": "Al₃Ti(110)", "method": "r²SCAN+rVV10 single points in two plane-wave PAW programs, our DFT code and VASP 6.6.1 (at 600 eV, mostly on its GW or hard potentials, with real-space projectors and from a rough start in RPBE), on a saddle and the minima on its two sides, as rev-vdW-DF2 made them from a learned potential's path. They share the slab of 84 atoms, the k-mesh and the smearing. Both values are without spin, so that they can be compared. rev-vdW-DF2 found no moment at the saddle, though r²SCAN may have a lower, magnetic state. The minima needn't be the lowest states of the reactants and products, and a star marks what is adsorbed. This tests the programs, and says nothing of the functional's own error.", "bonded": {"before": "Al to 3 Al and 1 Ti; Cl to 1 Al; H to 1 Al", "top": "Al to 4 Al and 1 Ti; Cl to 1 Al", "after": "Al to 4 Al and 1 Ti; C to 1 Al; Cl to 1 Al"}, "top_above_the_minimum_before_it_eV": {"our DFT code": 0.604, "VASP": 0.613, "difference": "0.009 eV, 1.5% of their mean size"}, "top_above_the_minimum_after_it_eV": {"our DFT code": 0.164, "VASP": 0.168, "difference": "0.004 eV, 2.4% of their mean size"}, "run_times": ["r²SCAN+rVV10 single point on a slab in our DFT code, with a search for lower electronic states, 3 runs (91 atoms): 83 to 666 s each on 16 vCPUs (AMD EPYC, Intel Xeon)."]}